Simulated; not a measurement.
{"formula": "La2In3Sn3", "space_group": "Pmmm", "property": "orbital make-up of the electronic states", "method": {"name": "r²SCAN, with Löwdin's projections of the states", "program": "our DFT code", "known_error": "In our tests on 61 crystals, our DFT code and VASP agreed within 0.05 eV on a centre and 1 point on a share nine times in ten, but another choice of orbitals often changes a share by 10 to 60% of itself, and typically moves a centre by 0.1 eV, or by 0.3 for an early metal's d and 0.7 for a metal's p."}, "notes": ["Our DFT code projects the states on free atoms' orbitals, made orthogonal by Löwdin's method, and our own script averages over energy, so counts and shares are approximate.", "A shell's centre is the mean energy of the middle 80% of its filled states, over all its element's atoms, and its marks are the means around their 10% and 90% points. Its count includes its share of the bonds, so a formally empty shell has one too.", "Energies are from the Fermi level, and states are counted down to −12 eV, or −17 for La 5d, In 5s, In 5p, Sn 5s and Sn 5p. A shell may have gaps between its marks, so its centre is a mean and needn't be a level. Weight in a distant band can pull a mark far out, and the centre too.", "Densities of states are of both spins, and are converged to about 5%, except beside narrow peaks and in dips. Those at the Fermi level are averaged over about 0.1 eV, so beside a steep edge they take in its tail.", "The rest of the states lies in shells that aren't named, such as most elements' outer s, or in no orbital, as between the atoms. Most metals' empty p shells aren't projected on, so their neighbours' counts and shares take in part of that weight.", "The d shell of La is wide enough to take in part of the neighbours' states, so its weight in the filled states and at the Fermi level can be too high.", "The f shell of La is empty in the free atom, so its count is mixed in from other states, and its weight in the filled states and at the Fermi level depends much on the projection.", "These states are calculated without spin–orbit coupling, which would split In 5p and Sn 5p."], "values": {"filled_shells": {"La 5d": {"electrons_per_atom": 2.4, "centre_eV": -2.48, "lower_mark_eV": -6.6, "upper_mark_eV": -0.5}, "La 4f": {"electrons_per_atom": 0.2, "centre_eV": -1.13, "lower_mark_eV": -4.0, "upper_mark_eV": -0.1}, "In 5s": {"electrons_per_atom": 1.2, "centre_eV": -5.08, "lower_mark_eV": -7.9, "upper_mark_eV": -1.6}, "In 5p": {"electrons_per_atom": 1.8, "centre_eV": -2.84, "lower_mark_eV": -7.7, "upper_mark_eV": -0.5}, "Sn 5s": {"electrons_per_atom": 1.4, "centre_eV": -6.98, "lower_mark_eV": -8.9, "upper_mark_eV": -2.9}, "Sn 5p": {"electrons_per_atom": 2.4, "centre_eV": -2.48, "lower_mark_eV": -6.1, "upper_mark_eV": -0.6}}, "states_at_the_fermi_level_per_eV_per_atom": 0.47, "mean_states_per_eV_per_atom_in_ranges_from_the_fermi_level": {"−1.5 to 0 eV": 0.5, "−0.3 to 0 eV": 0.52, "0 to 0.3 eV": 0.44, "0 to 1.5 eV": 0.59}, "shares_at_the_fermi_level_percent": {"Sn 5p": 28, "In 5p": 25, "La 5d": 23, "In 5s": 8, "La 4f": 8, "Sn 5s": 5, "the rest": 3}, "states_at_the_fermi_level_per_eV_per_atom_of_its_element": {"La 5d": 0.43, "La 4f": 0.14, "In 5s": 0.1, "In 5p": 0.31, "Sn 5s": 0.058, "Sn 5p": 0.35}}, "structure": {"cell": {"a": 4.684, "b": 4.805, "c": 9.726}, "sites": [["La", "2q", 0, 0, 0.255], ["In", "1b", 0.5, 0, 0], ["In", "1e", 0, 0.5, 0], ["In", "1g", 0, 0.5, 0.5], ["Sn", "1d", 0.5, 0, 0.5], ["Sn", "2t", 0.5, 0.5, 0.2459]], "relaxed_in": "r²SCAN", "starting_structure": "a guess, made by putting other elements into a structure that a learned potential had relaxed, and scaling its cell"}, "ground_state": {"method": "r²SCAN", "program": "our DFT code", "energy_above_hull_meV_per_atom": 0, "magnetic_order": "none"}, "notes_on_the_results": {"notes": ["Within 1.5 eV of the Fermi level the density of states, per eV and atom and averaged over about 0.1 eV, is highest (0.81) at +1.40 eV. Within 1.5 eV of the Fermi level it is lowest (0.39) at −0.55 eV."]}, "run_times": {"this_property": ["Our DFT code, r²SCAN single point with density of states (8 atoms, 256 k-points, 1,372-point k-mesh for the density of states): 29 s on 16 vCPUs (AMD EPYC)."]}}